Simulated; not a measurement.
{"formula": "V8MoRu2", "space_group": "C2/m", "property": "orbital make-up of the electronic states", "method": {"name": "r²SCAN, with Löwdin's projections of the states", "program": "our DFT code", "known_error": "In our tests on 61 crystals, our DFT code and VASP agreed within 0.05 eV on a centre and 1 point on a share nine times in ten, but another choice of orbitals often changes a share by 10 to 60% of itself, and typically moves a centre by 0.1 eV, or by 0.3 for an early metal's d and 0.7 for a metal's p."}, "notes": ["Our DFT code projects the states on free atoms' orbitals, made orthogonal by Löwdin's method, and our own script averages over energy, so counts and shares are approximate.", "A shell's centre is the mean energy of the middle 80% of its filled states, over all its element's atoms, and its marks are the means around their 10% and 90% points. Its count includes its share of the bonds, so a formally empty shell has one too.", "Energies are from the Fermi level, and states are counted down to −12 eV, or −17 for V 3d and Mo 4d. A shell may have gaps between its marks, so its centre is a mean and needn't be a level. Weight in a distant band can pull a mark far out, and the centre too.", "Densities of states are of both spins, and are converged to about 5%, except beside narrow peaks and in dips. Those at the Fermi level are averaged over about 0.1 eV, so beside a steep edge they take in its tail.", "The rest of the states lies in shells that aren't named, such as most elements' outer s, or in no orbital, as between the atoms. Most metals' empty p shells aren't projected on, so their neighbours' counts and shares take in part of that weight."], "values": {"filled_shells": {"V 3d": {"electrons_per_atom": 3.9, "centre_eV": -1.72, "lower_mark_eV": -3.8, "upper_mark_eV": -0.4}, "Mo 4d": {"electrons_per_atom": 5.5, "centre_eV": -2.39, "lower_mark_eV": -4.1, "upper_mark_eV": -0.9}, "Ru 4d": {"electrons_per_atom": 7.3, "centre_eV": -3.21, "lower_mark_eV": -4.4, "upper_mark_eV": -1.5}}, "states_at_the_fermi_level_per_eV_per_atom": 0.59, "mean_states_per_eV_per_atom_in_ranges_from_the_fermi_level": {"−1.5 to 0 eV": 1.27, "−0.3 to 0 eV": 0.77, "0 to 0.3 eV": 0.54, "0 to 1.5 eV": 0.92}, "shares_at_the_fermi_level_percent": {"V 3d": 74, "Ru 4d": 6, "Mo 4d": 3, "the rest": 17}, "states_at_the_fermi_level_per_eV_per_atom_of_its_element": {"V 3d": 0.6, "Mo 4d": 0.22, "Ru 4d": 0.18}}, "structure": {"cell": {"a": 12.38, "b": 4.209, "c": 6.537, "beta": 120.22}, "sites": [["V", "4i", 0.0894, 0, 0.4534], ["V", "4i", 0.1818, 0, 0.9116], ["V", "4i", 0.3643, 0, 0.8201], ["V", "4i", 0.4512, 0, 0.2745], ["Mo", "2a", 0, 0, 0], ["Ru", "4i", 0.2747, 0, 0.3657]], "relaxed_in": "r²SCAN", "starting_structure": "a guess, made by putting other elements into another crystal's structure, and relaxing or resizing it with learned potentials"}, "ground_state": {"method": "r²SCAN", "program": "our DFT code", "energy_above_hull_meV_per_atom": 0, "magnetic_order": "none"}, "notes_on_the_results": {"notes": ["Within 1.5 eV of the Fermi level the density of states, per eV and atom and averaged over about 0.1 eV, is highest (1.55) at the upper end of that range. Within 1.5 eV of the Fermi level it is lowest (0.52) at +0.20 eV."]}, "run_times": {"this_property": ["Our DFT code, r²SCAN single point with density of states (11 atoms, 567 k-points, 3,468-point k-mesh for the density of states): 67 s on 16 vCPUs (AMD EPYC)."]}}